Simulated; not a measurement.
{"material": "amorphous Ge₃₀Si₁₆S₅₄", "family": "chalcogenide glasses", "design": {"Ge": 30, "As": 0, "Sb": 0, "Si": 16, "Ga": 0, "chalcogens": {"S": 100}}, "nominal_atomic_percent": {"Ge": 30, "Si": 16, "S": 54.0}, "method": "One small cell of this glass, which a learned potential quenched from the melt. r²SCAN-D3 in the DFT code relaxed the atoms without spin, in a cell whose volume the potential had set, and HSE06 was run on the result. A gap lies between a cell's highest filled and lowest empty levels at Γ. The gap without tail states leaves about four orbitals per hundred atoms out of each band. The formation energy is from the elements' crystals, with no correction. The quench is many orders of magnitude faster than any real melt's, and the glass has no hydrogen or pores, so a deposited film may be denser or lighter. This composition may crystallise or unmix when it is really melted. In tests r²SCAN-D3 lowered the potential's resting cells by 20 to 75 meV/atom, so the potential's structures are approximate.", "check_against_measurements": "None of these values has been checked against measurements.", "atoms_in_the_cell": {"Ge": 24, "S": 43, "Si": 13}, "shows_crystalline_order": false, "formation_energy_ev_per_atom": -0.327, "r2scan_gap_ev": 0.367, "r2scan_gap_without_tail_states_ev": 1.74, "hse06_gap_ev": 0.581, "hse06_gap_without_tail_states_ev": 2.202, "relaxation": {"converged": true, "steps": 14, "energy_change_ev": -2.298, "largest_force_left_ev_per_angstrom": 0.056}, "structure_from_the_learned_potential": {"cubic_cell_side_angstrom": 12.964, "positions_angstrom": {"Ge": [[4.138, 4.462, 12.446], [2.362, 0.064, 4.083], [10.448, 1.562, 8.066], [6.051, 4.015, 6.58], [3.55, 3.867, 6.069], [0.632, 1.566, 1.42], [1.997, 3.449, 2.266], [2.201, 2.51, 4.525], [1.294, 8.14, 9.267], [11.69, 8.561, 12.746], [8.643, 9.212, 7.993], [2.216, 12.173, 11.478], [0.954, 10.137, 7.738], [0.325, 4.284, 10.824], [9.444, 2.995, 4.888], [1.89, 5.625, 12.299], [5.661, 8.987, 5.268], [4.508, 11.959, 4.953], [5.194, 8.598, 0.207], [6.225, 0.419, 6.212], [0.478, 1.908, 11.903], [4.198, 10.492, 1.591], [1.488, 5.836, 1.786], [10.297, 4.023, 7.155]], "S": [[0.147, 6.472, 8.123], [2.536, 3.91, 8.13], [8.332, 4.718, 8.182], [7.649, 12.775, 7.967], [8.277, 12.441, 11.696], [12.771, 1.46, 8.345], [5.214, 11.68, 10.165], [3.956, 3.021, 1.283], [10.753, 10.381, 0.953], [8.585, 8.239, 3.054], [0.409, 12.376, 5.065], [12.624, 12.627, 11.342], [7.874, 10.162, 5.885], [11.632, 7.34, 1.783], [6.792, 7.811, 8.166], [6.702, 5.485, 1.994], [7.07, 9.512, 12.296], [4.296, 10.395, 6.543], [7.862, 5.056, 11.636], [9.832, 4.276, 1.098], [11.638, 1.211, 2.529], [5.28, 12.314, 0.58], [9.779, 7.415, 6.492], [4.681, 1.185, 7.732], [0.055, 2.981, 5.173], [5.692, 10.666, 3.437], [2.577, 1.471, 11.213], [7.088, 2.375, 5.27], [1.035, 9.247, 0.073], [3.947, 8.733, 11.29], [6.86, 5.788, 5.316], [2.621, 5.883, 5.49], [7.129, 2.195, 0.705], [11.862, 10.991, 8.365], [11.087, 9.787, 4.41], [6.356, 2.139, 10.416], [9.862, 2.238, 11.225], [10.309, 0.815, 5.576], [1.916, 12.715, 1.856], [2.044, 11.872, 8.99], [3.297, 7.377, 8.434], [11.289, 5.459, 11.032], [3.568, 6.691, 2.413]], "Si": [[1.973, 7.977, 11.648], [9.26, 8.881, 4.931], [6.046, 0.432, 9.172], [2.106, 5.899, 7.545], [5.013, 6.26, 0.905], [6.388, 11.494, 11.966], [7.747, 4.254, 0.632], [7.889, 6.449, 7.015], [10.543, 8.984, 2.492], [9.833, 4.265, 11.938], [7.888, 1.54, 11.765], [12.202, 1.115, 4.585], [0.015, 12.532, 9.24]]}}, "structure_relaxed_by_dft": {"cubic_cell_side_angstrom": 12.964, "positions_angstrom": {"Ge": [[4.163, 4.602, 12.297], [2.338, 0.297, 4.028], [10.5, 1.113, 8.063], [6.092, 3.927, 6.691], [3.596, 4.126, 5.962], [0.62, 1.697, 1.423], [1.849, 3.644, 2.277], [2.127, 2.755, 4.521], [1.222, 8.139, 9.27], [12.054, 8.443, 12.8], [8.443, 9.288, 8.081], [2.942, 12.238, 11.518], [0.633, 10.152, 7.678], [0.206, 4.181, 10.742], [9.186, 2.913, 4.695], [1.877, 5.582, 12.001], [5.676, 9.008, 4.834], [4.435, 11.93, 4.798], [5.179, 8.71, 0.248], [5.929, 0.476, 6.118], [0.645, 1.823, 11.872], [3.937, 10.466, 1.611], [1.452, 5.944, 1.464], [9.862, 3.335, 7.144]], "S": [[0.157, 6.266, 8.494], [2.784, 4.026, 8.111], [8.948, 4.769, 8.546], [7.376, 12.703, 7.686], [8.166, 12.609, 11.789], [12.738, 1.458, 8.293], [5.125, 11.75, 10.095], [3.778, 3.265, 1.259], [11.088, 10.024, 1.304], [9.252, 7.618, 3.289], [0.485, 12.438, 5.033], [12.524, 12.842, 11.386], [8.002, 9.949, 5.711], [12.267, 6.937, 1.889], [6.888, 7.568, 8.396], [6.462, 5.582, 2.171], [7.08, 9.606, 12.259], [4.202, 10.234, 6.191], [7.761, 5.289, 11.757], [9.616, 4.363, 1.288], [11.598, 1.162, 2.406], [4.907, 12.311, 0.375], [9.944, 7.504, 6.919], [4.407, 1.169, 7.654], [12.909, 2.97, 5.162], [5.739, 10.896, 3.255], [2.736, 1.555, 11.106], [6.783, 2.307, 5.015], [1.27, 9.352, 12.915], [4.122, 8.56, 11.182], [7.326, 5.591, 5.48], [2.324, 5.985, 5.48], [6.858, 2.404, 0.607], [11.646, 11.033, 8.617], [11.491, 9.488, 4.72], [6.339, 2.245, 10.172], [9.724, 2.408, 11.283], [10.267, 0.739, 5.463], [2.007, 12.89, 1.84], [1.89, 11.746, 8.836], [3.212, 7.563, 8.337], [11.35, 5.456, 11.424], [3.291, 7.053, 2.299]], "Si": [[2.127, 7.972, 11.582], [9.571, 8.644, 5.098], [5.896, 0.516, 9.032], [2.085, 5.94, 7.586], [4.85, 6.38, 0.929], [6.329, 11.543, 11.96], [7.552, 4.451, 0.756], [8.127, 6.301, 7.278], [11.132, 8.6, 2.796], [9.698, 4.391, 12.113], [7.734, 1.733, 11.737], [12.152, 1.094, 4.469], [12.947, 12.573, 9.316]]}}, "run_times": ["a learned potential's quench at 0.5 K/ps in LAMMPS, 4 melts to a run, 4 runs (400 atoms): 4,733 to 9,645 s each on 4 vCPUs (AMD EPYC, Intel Xeon).", "a learned potential's quench of 6 small cells in LAMMPS (80 atoms): 290 s on 4 vCPUs (AMD EPYC).", "r²SCAN-D3 relaxation, 6 runs (79 to 81 atoms): 54 to 207 s each on 16 vCPUs (AMD EPYC).", "r²SCAN-D3 single point, 6 runs (79 to 81 atoms): 11 to 12 s each on 16 vCPUs (AMD EPYC).", "HSE06 single point, 6 runs (79 to 81 atoms): 18 to 25 s each on 16 vCPUs (AMD EPYC)."]}